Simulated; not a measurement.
{"formula": "Sc4RuIn", "space_group": "C2/c", "property": "Bader charges", "method": {"name": "r²SCAN, with Bader's analysis of the density", "program": "our DFT code", "known_error": "In our tests on over 100 crystals, our DFT code's and VASP's mean charges of an element differed by 0.01 e in the median, and by about 0.3 e at most, in perchlorates, where our DFT code's match a calculation with all the electrons."}, "notes": ["Sites are numbered by element in the order of the structure's list, and are given only where an element's atoms differ by 0.05 e or more.", "A Bader charge is not an oxidation state: in a salt it's usually smaller, and in an alloy it also counts how the atoms share the space.", "Our own script averages the atoms' charges, and gives any maximum of the density on a bond between two like atoms of a non-metal or metalloid to those atoms.", "Electrons between the atoms, as in an electride, count as an atom's unless the density has a maximum there."], "caution": "The crystal's structure or ground state is in some doubt; see the notes after the results.", "values": {"mean_charges_e": {"Sc": 1.27, "Ru": -2.75, "In": -2.32}, "charges_of_unlike_sites_e": {"Sc1": 1.22, "Sc2": 1.32}, "mean_basin_volumes_Å3": {"Sc": 15.2, "Ru": 31.9, "In": 44.5}}, "structure": {"cell": {"a": 8.222, "b": 12.165, "c": 5.779, "beta": 108.02}, "sites": [["Sc", "8f", 0.108, 0.1666, 0.0508], ["Sc", "8f", 0.22, 0.4225, 0.3806], ["Ru", "4e", 0, 0.0014, 0.25], ["In", "4e", 0, 0.6287, 0.25]], "relaxed_in": "r²SCAN", "starting_structure": "a guess, made by putting other elements into a known structure and scaling its cell"}, "ground_state": {"method": "r²SCAN", "program": "our DFT code", "energy_above_hull_meV_per_atom": 80, "magnetic_order": "ferromagnetic", "kind_of_order_is_decided_in_this_method": false}, "notes_on_the_results": {"notes": ["The remaining notes are on the crystal's structure and ground state.", "The magnetic order is undecided, since the lowest states are too close to rank with confidence. DFT often gives a metal weak moments that the real one lacks, so this one's may not be real."]}, "run_times": {"this_property": ["Our DFT code, r²SCAN single point with Bader charges (12 atoms, 360 k-points, spin-polarised): 39 s on 16 vCPUs (AMD EPYC)."]}}